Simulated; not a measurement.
{"property": "migration barrier, by several methods", "host": "GaSb", "host_structure": "zinc-blende", "defect": "interstitial Au", "charge": 1, "unpaired_electrons": 0, "definition": "The highest point of the lowest path that was found on which the guest can travel without end in at least one direction, counted from the defect's lowest form (a form is a relaxed local minimum), at a fixed charge and spin. As for diffusion in equilibrium, the path needn't pass through that form, though a guest that starts there has to get out of it first. The guest may take a host atom's site while that atom stays beside it (within 3.3 Å for the lowest form, unless the path has a lower one, and about 4.7 Å on the way, or 0.3 Å more in the larger cell). It leaves out the energy to form the defect, and any trapping at others. That path is r²SCAN's, for travel in all three dimensions. A rough first look in r²SCAN tried the charges +1, 0 and −1. This one was taken as the lowest of those over part of the gap. It needn't be the stable one at a given Fermi level.", "in_every_method": "The structures are r²SCAN's, in fixed supercells on the host's r²SCAN lattice, and the other methods' values are at those. A method shares the doubts of those that it builds on. There is no zero-point, thermal or spin–orbit term, and the two functionals have no added dispersion term. The values are for supercells with no spin polarisation, and a state with opposite moments on two parts of the defect can be lower. A charged cell has a uniform background, and no correction, which would nearly cancel in a barrier.", "check_against_measurements": "The measured barriers were of guests and vacancies, mostly in silicon, all under 2.1 eV, and none of a halogen. RPA+ and CCSD(T) came no nearer than r²SCAN. The search can miss a lower form or path, which no later method would mend, and a measured barrier can include trapping or be along a harder direction.", "methods": [{"method": "r²SCAN", "program": "dft", "how": "Plane-wave PAW DFT, on the host's r²SCAN lattice, with the supercell fixed and all atoms free. Forms were relaxed from many starts and joined by climbing-image elastic bands, in r²SCAN at 420 eV, in 64 sites with 2×2×2 k-points. The search then went on from its low forms and hops in 128 sites with one mean-value k-point. In all it took 51 relaxations and 19 bands in r²SCAN. r²SCAN's barrier is from single points on the deciding structures, at 520 eV with 2×2×2 k-points. Those runs were made earlier, and aren't among the times below.", "known_error": "It missed 20 measured barriers in covalent semiconductors by 0.11 eV on average (at worst 0.75 too low).", "barrier_eV": 0.39}, {"method": "HSE06", "program": "dft", "how": "r²SCAN's value, plus the change from r²SCAN to HSE06 in self-consistent single points, in 64 sites at 520 eV with 2×2×2 k-points.", "known_error": "It missed 20 measured barriers in covalent semiconductors by 0.14 eV on average (at worst 0.76 too low).", "barrier_eV": 0.33}, {"method": "RPA+ on r²SCAN's orbitals", "program": "dft", "how": "r²SCAN's value, plus the change from r²SCAN to exact exchange with random-phase correlation and a local short-range correction, evaluated once on r²SCAN's orbitals. That is for the whole cell of 64 sites at 500 eV, without the cores' correlation, at the one k-point (½, ½, 0).", "known_error": "It missed 19 measured barriers in covalent semiconductors by 0.11 eV on average (at worst 0.78 too low). Another k-point moved its change by up to 0.24 eV in a test with a small gap, and by 0.03 or less in four others.", "barrier_eV": 0.32, "each_run_with_its_scf": ["44.0 minutes on 32 vCPUs, with 30 GiB", "45.2 minutes on 32 vCPUs, with 30 GiB"]}, {"method": "RPA+ on HSE06's orbitals", "program": "dft", "how": "HSE06's value, plus the change from HSE06 to exact exchange with random-phase correlation and a local short-range correction, evaluated once on HSE06's orbitals. That is for the whole cell of 64 sites at 500 eV, without the cores' correlation, at the one k-point (½, ½, 0).", "known_error": "It missed 20 measured barriers in covalent semiconductors by 0.11 eV on average (at worst 0.77 too low). Other k-points moved its change by up to 0.05 eV in five hops in Si and Ge.", "doubts": ["Some of these results are doubtful; see the notes after them."], "barrier_eV": 0.32, "each_run_with_its_scf": ["52.4 minutes on 32 vCPUs, with 38 GiB", "53.5 minutes on 32 vCPUs, with 38 GiB"], "notes_on_the_results": {"doubts": ["The program warned of gap_may_close, as given below."]}}, {"method": "CCSD(T) embedded in RPA+", "program": "dft", "how": "The value in RPA+ on HSE06's orbitals, plus the change when coupled cluster with singles, doubles and perturbative triples replaces it for a region around the defect, in the same cell and at the same k-point. It keeps about 8 to 11 virtual natural orbitals for each occupied one, with an MP2 correction for more. The rest of the crystal stays in RPA+.", "known_error": "It missed 20 measured barriers in covalent semiconductors by 0.11 eV on average (at worst 0.73 too low). A larger region or more virtual orbitals moved it by up to 0.03 eV in five simple closed-shell hops.", "why_null": "It wasn't run, since a region of whole shells, with all the nearest neighbours of the atoms that change, would have over about 48 occupied orbitals, the limit that was set for these machines' memory.", "barrier_eV": null}], "warnings_in_those_runs": {"gap_may_close": "In an SCF for embedding: The band gap may be spurious or overestimated because this calculation uses exact exchange with too few k-points."}, "structures": {"about": "r²SCAN's places in the smaller cell, in Å, of the atoms near the change, at the minimum and then at the saddle, where like atoms are paired by nearness. The saddle needn't lie beside the minimum, so the arrows needn't show a single hop, and an atom's periodic image may be nearer to the guest than the place that is shown.", "unit_cell_ang": [[6.132, 0.0, 0.0], [0.0, 6.132, 0.0], [0.0, 0.0, 6.132]], "supercell_ang": [[0.0, 0.0, 12.265], [12.265, 0.0, 0.0], [0.0, 12.265, 0.0]], "atoms": ["Au 0.00 0.00 0.00 → 0.83 0.80 0.35", "Ga 0.86 0.86 -2.33 → 0.83 0.80 -2.26", "Ga 0.85 -2.33 0.87 → 0.87 -2.28 0.81", "Ga -2.35 0.87 0.87 → -2.31 0.88 0.83", "Sb 2.51 -0.77 -0.77 → 2.55 -0.92 -0.80", "Sb -0.79 2.51 -0.75 → -0.91 2.53 -0.76", "Sb -0.79 -0.76 2.52 → -0.72 -0.70 2.35", "Sb 2.30 2.32 2.32 → 2.33 2.35 2.35", "Ga 3.90 0.82 0.83 → 3.91 0.76 0.81", "Ga 0.81 3.92 0.83 → 0.75 3.94 0.83"]}, "run_times": ["r²SCAN single point, in the DFT code, 2 runs (65 atoms): 41 to 56 s each on 16 vCPUs (AMD EPYC).", "HSE06 single point, in the DFT code, 2 runs (65 atoms): 317 to 341 s each on 16 vCPUs (AMD EPYC).", "RPA+ single point on r²SCAN's orbitals, in the DFT code, 2 runs (65 atoms): 2,640 to 2,712 s each on 32 vCPUs (AMD EPYC).", "RPA+ single point on HSE06's orbitals, in the DFT code, 2 runs (65 atoms): 3,146 to 3,210 s each on 32 vCPUs (AMD EPYC)."]}